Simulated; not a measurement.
{"property": "binding of a point defect to a dislocation", "host": "Au", "host_structure": "fcc", "dislocation": "1/2⟨110⟩ 60° dislocation", "burgers_vector": "1/2⟨110⟩, 2.89 Å long", "line": "⟨110⟩", "glide_plane": "{111}", "defect": "Rh in place of Au", "series": ["Substitutes for Au, and its vacancy, at the 1/2⟨110⟩ 60° dislocation in Au, by defect", "Rh in place of Au at the dislocations of Au, by dislocation", "Substitutional Rh at the 1/2⟨110⟩ 60° dislocation in fcc elements, by host"], "definition": "The defect's energy in the perfect crystal less that at its best place found at the core, each over the same cell without it, so that a positive value means attraction. The defect is defined by the atoms added and removed, and may take any shape.", "cell": "A periodic cell of 630 atoms, 8.7 Å long along the line, has two straight dislocations of opposite sign. Each lies 22 Å from the nearest other, and the cell was strained to cancel its mean normal stresses across the line, which leaves shear stresses of up to 0.6 GPa. Like dislocations repeat every 44 Å on a glide plane, which makes a split or spread core narrower than a lone one. One dislocation takes the defect.", "method": "Plane-wave PAW DFT in our DFT code, at 0 K, with no vibrations or spin–orbit coupling. Every run has a cutoff of 330 eV (the middle of its fade, and below the program's default for many elements), with our DFT code's larger frozen core for Au, and Gaussian smearing of 0.25 eV. PBEsol relaxed the structures, at its own lattice. The values in r²SCAN and RPBE are single points on those, scaled to each one's own volume. Each supercell's energy follows our DFT code's search for lower electronic states, magnetic ones included. The reference is a perfect supercell of 243 atoms with the same length along the line. Forces are under 0.02 eV/Å, with the atoms over 12 Å across the line from the defect held, on a 1×1×2 k-mesh that is shifted by a quarter step. Half-shifted meshes of 2×2×7 and 3×3×7 in the two cells, run from the same moments with no new search, change PBEsol's binding by +0.06 eV, which is added to each method's value. They also decide between places within 0.08 eV.", "search": "At the core the learned potential PET-MAD made 41 relaxations, from unlike sites and from random leaps. DFT relaxed 5 structures: the lowest of those and some sites picked for their strain or bonding. The perfect crystal was searched likewise, with 1 in DFT.", "known_errors": "This kind of calculation narrowly missed its check against measurements. r²SCAN gave 9 of 13 bindings within a factor of 1.5 (median error 18%), while H in Al, N in Fe, O in Ta and Ag in Al were 36 to 70% too weak. Differences between like cases had 13 of 16 signs right, but a median error of 53%, where 50% was allowed. That covers only the hosts Al, Fe, Ni, Cu, Ag, Ta and W. In a test with embedded-atom potentials, this cell bound a vacancy 15% more strongly in Al and 26% more strongly in Cu than a cell over twice as wide. In 5 DFT repeats, a line at least half as long again changed the binding by 0.015 eV (3%) on average. In 11 random cases, a search twice as wide and from another seed changed none by over 0.03 eV (3%). On nine bindings in Al, Cu, Mo and W, eight of them in smaller cells, r²SCAN in VASP differed by 0.012 eV (2%) on average, and by at most 0.035 eV (9%). On 27 in Al, Nb and Ta it differed by 0.029 eV (4%) on average, and most for Fe, whose moments differed too: by 0.12 eV (14%) in Ta, and by 0.23 eV in Nb, where our DFT code found no binding. In 58 tests of r²SCAN, PBEsol and RPBE on small cells, these settings gave forces within 0.5% of those at 600 eV with the default cores.", "binding_energy_eV": {"PBEsol": 0.03, "r²SCAN": 0.03, "RPBE": 0.04}, "agreement": "At least one is within 0.03 eV of zero, so the sign is unsure. They span 0.01 eV, or 30% of their mean size.", "by_place": {"about": "PBEsol's binding at each unlike place that it relaxed, on the relaxations' mesh, plus the finer meshes' change of the best place's binding. So the other rows can be 0.1 eV off.", "columns": ["x from the core's middle (Å)", "y", "the clean site's volume (% over the crystal's)", "nearest atoms", "binding (eV)"], "rows": [[-1.9, -5.1, -0.7, "12 Au at 2.78–2.90 Å", 0.03], [-15.5, 0.1, -0.1, "12 Au at 2.81–2.90 Å", 0.0, "between the dislocations"], [-5.8, -0.3, -1.2, "11 Au at 2.73–2.89 Å", 0.0], [-3.4, -0.3, -1.3, "11 Au at 2.73–2.89 Å", -0.01], [-3.2, 2.1, 4.7, "12 Au at 2.78–3.22 Å", -0.21]]}, "structures_in_PBEsol": {"about": "Of the main states. Atoms are given in Å from the guest, with z along the line, and at the core y normal to {111}. The crystal's nearest neighbours are 2.89 Å apart. A Löwdin charge depends on its basis, and suits only a comparison of the two places.", "clean_core": {"atoms_unlike_the_crystal's_by_common_neighbour_analysis_in_2.89_ang_of_line": {"hcp": 7, "other": 5}}, "at_the_core": {"ang_from_the_core's_middle": 5.5, "side": "the extra half-plane's (compressed)", "clean_site's_Voronoi_volume_percent_over_the_crystal's": -0.7, "nearest_atoms": "12 Au at 2.78–2.90 Å", "ang_off_its_site": 0.0, "host_atoms_that_moved_over_0.3_bonds": 0, "Lowdin_charge_e": -0.2, "moment_added_to_the_cell_muB": 0.0, "atoms": ["Rh 0.00 0.00 0.00", "Au 2.41 0.03 1.39", "Au -2.41 0.01 -1.40", "Au -2.41 0.00 1.45", "Au 2.41 0.03 -1.46", "Au -0.78 2.36 -1.36", "Au 0.77 -2.35 1.38", "Au 0.00 0.00 2.86", "Au 0.00 0.00 -2.87", "Au -1.65 -2.36 -0.03", "Au 0.77 -2.35 -1.48", "Au 1.62 2.39 0.04", "Au -0.78 2.36 1.50", "Au 3.23 -2.36 -0.09", "Au -3.22 2.41 0.11", "Au -1.67 -2.40 2.86", "Au 1.64 2.43 -2.86", "Au -1.67 -2.40 -2.92", "Au 1.64 2.43 2.92"]}, "in_the_perfect_crystal": {"nearest_atoms": "12 Au at 2.85–2.86 Å", "ang_off_its_site": 0.0, "host_atoms_that_moved_over_0.3_bonds": 0, "Lowdin_charge_e": -0.2, "moment_added_to_the_cell_muB": 0.0, "atoms": ["Rh 0.00 0.00 0.00", "Au 0.82 -2.32 -1.43", "Au -0.82 2.32 1.43", "Au 0.82 -2.33 1.43", "Au -2.47 0.00 -1.43", "Au 2.47 0.00 1.43", "Au -1.65 -2.33 0.00", "Au -0.82 2.33 -1.43", "Au 1.65 2.33 0.00", "Au 2.47 0.00 -1.43", "Au -2.47 0.00 1.43", "Au 0.00 0.00 -2.86", "Au 0.00 0.00 2.86", "Au 3.34 -2.36 0.00", "Au -3.34 2.36 0.00", "Au -1.67 -2.36 -2.89", "Au 1.67 2.36 2.89", "Au 1.67 2.36 -2.89", "Au -1.67 -2.36 2.89"]}}, "run_times": ["PBEsol relaxation of the host alone in the dipole's cell, with a search for lower electronic states, in our DFT code (630 atoms): 240 s on one H200.", "a search of a defect's sites and shapes, with the learned potential PET-MAD, 2 runs (243 to 630 atoms): 91 to 164 s each on 16 vCPUs (AMD EPYC).", "PBEsol relaxation of the defect in the dipole's cell, with a search for lower electronic states, in our DFT code, 5 runs (630 atoms): 169 to 173 s each on one H100.", "PBEsol single point of the host alone in the dipole's cell, on a finer mesh, in our DFT code (630 atoms): 78 s on one H200.", "PBEsol single point of the defect in the dipole's cell, on a finer mesh, in our DFT code, 3 runs (630 atoms): 172 to 187 s each on one H100.", "r²SCAN single point of the defect in the dipole's cell, with a search for lower electronic states, in our DFT code (630 atoms): 265 s on one H100.", "r²SCAN single point of the host alone in the dipole's cell, with a search for lower electronic states, in our DFT code (630 atoms): 214 s on one H100.", "RPBE single point of the defect in the dipole's cell, with a search for lower electronic states, in our DFT code (630 atoms): 162 s on one H100.", "RPBE single point of the host alone in the dipole's cell, with a search for lower electronic states, in our DFT code (630 atoms): 135 s on one H100.", "PBEsol relaxation of the host alone in the perfect supercell, with a search for lower electronic states, in our DFT code (243 atoms): 644 s on 16 vCPUs (AMD EPYC).", "PBEsol relaxation of the defect in the perfect supercell, with a search for lower electronic states, in our DFT code (243 atoms): 27 s on one H100.", "PBEsol single point of the host alone in the perfect supercell, on a finer mesh, in our DFT code (243 atoms): 26 s on one H100.", "PBEsol single point of the defect in the perfect supercell, on a finer mesh, in our DFT code (243 atoms): 28 s on one H100.", "r²SCAN single point of the defect in the perfect supercell, with a search for lower electronic states, in our DFT code (243 atoms): 37 s on one H100.", "r²SCAN single point of the host alone in the perfect supercell, with a search for lower electronic states, in our DFT code (243 atoms): 846 s on 16 vCPUs (AMD EPYC).", "RPBE single point of the defect in the perfect supercell, with a search for lower electronic states, in our DFT code (243 atoms): 24 s on one H100.", "RPBE single point of the host alone in the perfect supercell, with a search for lower electronic states, in our DFT code (243 atoms): 603 s on 16 vCPUs (AMD EPYC)."]}